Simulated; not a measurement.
{"series": "Thermal ALD from Ni(CH2CHCH2)2 and AlH3(N(CH3)3)", "what_changes": "the film or its face", "about": "These values are gathered from the members' own records, and the series may have further members that aren't given here. A pair of members is compared in the methods that have both. The methods disagree on it if two put it in opposite orders, each by more than any stated margin, and it's otherwise too close to tell if one is within that margin. Signs are counted likewise. A percentage is null where the mean size is within the margin. Agreement between methods doesn't show that they're right.", "quantities": [{"quantity": "the lowest temperature at which the precursor by itself goes on depositing its metal, or a carbide, nitride, oxide or phosphide of it, in K", "methods_and_checks": ["Our own mean-field simulations of thermal ALD on one face of the film, every 25 °C from 50 to 650 °C, with rate constants from plane-wave DFT: rev-vdW-DF2's structures and vibrations, and each functional's single points. Doses are 10 Pa of the precursor for 2 s and 100 Pa of each co-reactant for 10 s. optB88-vdW is close kin to rev-vdW-DF2, and RPBE has no dispersion, which can give a molecule a false barrier to landing. The model has only the film's own surface and buries free carbon only where a quantity says so, so it can miss the decomposition that ends a real window. It assumes that by-products never return, so that an uphill cycle can run, that a dose of Si or B limits itself, and that just one layer of a compound film can react in a cycle, and mixes freely. It also assumes that H and a co-reactant's own species don't crowd the precursor's, though in DFT's layers they do. Many windows rest on that, so a note gives rev-vdW-DF2's value with shared crowding where it differs. Each cycle has its own list of steps, whose choice can change a carbon-bearing precursor's growth hundreds of times, and decide whether there is any. A full layer can jam, since a step's products need their whole size in it, which can give a false lack of growth. Growth can be very sensitive to those sizes: making one residue 7% smaller cut one cycle's a hundredfold, and giving fragments that differ only in H their own sizes, in place of one, moved some onsets by over 200 K, in several functionals alike. Growth counts as the film's where it's near its composition, the precursor doesn't go on depositing with its residues, and no one foreign solid stays favoured, with over one atom a nm² of its foreign elements on the face, through all the doses (in unlimited growth, the precursor's) of the last cycle, or of most of the last ones where they swing. One usually is after some dose, so a real film may be impure. Growth doesn't count as self-limited where a longer dose of the precursor, or of a co-reactant with Al or Zn, was found to raise the deposit steeply, to several layers. All four functionals put every checked deposition from a halide, a carbonyl or RuO4 too far uphill, by about half of its enthalpy's mean size, so a lack of growth, or etching, may be false even where they agree. This model missed our pass mark against published processes (70% of each outcome right, and temperatures within 50 K, better than guessing their median and 75% in order). So did an earlier version, whose cases guided its changes. It ran at its own doses, on flat faces, and is fitted to no case, but wasn't built blind to any. Growth counted, self-limited or not, at any temperature that the paper tried, unless one foreign solid stayed favoured. The figures are rev-vdW-DF2's. Its new cases are too few for a pass. Of 6 processes that grew the metal, it grew it in 3, but all of those are just old cases with one more dose. In 6 that grew an oxide or a nitride, it grew no metal, but nothing else either. For 7 precursors, its temperatures of decomposition were a mean 219 K from the published ones (42% of the absolute temperature; +162 K with its sign), or 120 K (23%; +40 K) if their carbon can become graphite, against 85 K for guessing their median. Many of the published ones are only upper bounds, and one is disputed. On the old cases, which are no test of the changes, it grew the metal in 19 of the 24 that did (RPBE in 4, and rev-vdW-DF2 in 2 if every adsorbate crowds every other), and wrongly in 3 of the 11 that didn't. It was off by 78 K (16%; +58 K) in 18 lowest reported temperatures of growth, against 47 K for guessing, and by 267 K (50%; +255 K) in 8 of decomposition, or 126 K (24%; +37 K) with graphite, against 86 K. Temperatures outside 50 to 650 °C count as those ends, and without graphite 9 of the 15 precursors didn't decompose below 650 °C. Most of the processes that grew the metal burn the ligands of Ru, Rh or Ir, and none confirms the model's growth from a chloride, or of a silicide or an aluminide. The model also missed our pass mark on published processes for Co, Cu, Ni, Pt, W and four nitrides, with no silicide or aluminide among them. They were listed beforehand, but the model was then changed after runs on closely related cycles, and a few weren't calculated. In rev-vdW-DF2 it grew the metal in 13 of 15 that did (7 if every adsorbate crowds every other, and 4 in RPBE), though two of those were only a Cu precursor's own decomposition. The count stayed at 13 until more of nitrogen's steps were added, which made it 14, but that came after these results had been seen, so the gain is no test. It grew the metal in just 2 of 12 more that had been set aside as poorer tests. It grew a conducting nitride in 2 of 10 that did, and only from 450 °C. Of 28 that gave an oxide, another nitride or nothing, it wrongly grew the conductor in 11 (4 with that crowding), and nothing in 14. With O₂ or O₃ as the only co-reactant, all 12 processes of Co, Cu, Ni and W really gave oxides, but it gave the metal in 7. It was off by a mean 122 K (23% of the absolute temperature; +89 K with its sign) in 11 lowest reported temperatures of growth, most of all on the nitrides, against 79 K for guessing their median. In 11 temperatures of decomposition, many only bounds and none on Cu or Ni, it was off by 264 K (51%; +264 K), or 135 K (26%; +84 K) with graphite, against 66 K. Those figures count as 650 °C the 2 that didn't grow below that, and the 7 that didn't decompose (1 with graphite)."], "members": [{"member": "NiAl(100)", "note": "With shared crowding, 823 K. Any metal from the precursor by itself grows at this compound face's rates, though it would soon cover the face, so such growth may be false. The precursor's carbon has no sink in the model's main runs, so any that stays shuts the face, and limits the growth by assumption. A lack of deposition by the precursor alone, or a window's upper end, is therefore no sign that it's stable. In the other limit, if its carbon can also become graphite with no barrier, which may be too easy, the precursor alone first goes on depositing at 575 °C in rev-vdW-DF2. Only bare C atoms and chains become graphite, so any other fragments can jam the face, and delay that by over 100 K.", "rev-vdW-DF2": 848.0, "r²SCAN+rVV10": 923.0, "optB88-vdW": 848.0, "RPBE": 873.0}, {"member": "NiAl(110)", "note": "No temperature can be given in r²SCAN+rVV10 and RPBE. With shared crowding, 498 K. Any metal from the precursor by itself grows at this compound face's rates, though it would soon cover the face, so such growth may be false. The precursor's carbon has no sink in the model's main runs, so any that stays shuts the face, and limits the growth by assumption. A lack of deposition by the precursor alone, or a window's upper end, is therefore no sign that it's stable. In the other limit, if its carbon can also become graphite with no barrier, which may be too easy, the precursor alone first goes on depositing at 150 °C in rev-vdW-DF2. Only bare C atoms and chains become graphite, so any other fragments can jam the face, and delay that by over 100 K.", "rev-vdW-DF2": 548.0, "optB88-vdW": 548.0}, {"member": "Ni₂Al₃(10-11)", "note": "With shared crowding, 648 K. Any metal from the precursor by itself grows at this compound face's rates, though it would soon cover the face, so such growth may be false. As the precursor lands, a ligand already lets go of much of its hold on the metal, so its binding includes that, and its first barriers aren't those of the whole molecule. Whether a search finds such a form is partly chance, and can make similar precursors' binding differ by over 2 eV. The precursor's carbon has no sink in the model's main runs, so any that stays shuts the face, and limits the growth by assumption. A lack of deposition by the precursor alone, or a window's upper end, is therefore no sign that it's stable. In the other limit, if its carbon can also become graphite with no barrier, which may be too easy, the precursor alone first goes on depositing at 375 °C in rev-vdW-DF2. Only bare C atoms and chains become graphite, so any other fragments can jam the face, and delay that by over 100 K.", "rev-vdW-DF2": 773.0, "r²SCAN+rVV10": 823.0, "optB88-vdW": 798.0, "RPBE": 748.0}], "agreement": {"margin": 25.0, "all methods but RPBE": {"on_each_member's_sign": {"agree": 3, "disagree": 0}, "on_each_pair's_order": {"agree": 3, "disagree": 0}}, "all methods": {"on_each_member's_sign": {"agree": 3, "disagree": 0}, "on_each_pair's_order": {"agree": 3, "disagree": 0}}, "optB88-vdW against rev-vdW-DF2": {"on_each_member's_sign": {"agree": 3, "disagree": 0}, "on_each_pair's_order": {"agree": 3, "disagree": 0}, "mean_difference": 8.33, "mean_absolute_difference_as_percent_of_the_mean_size": 1.2, "mean_absolute_difference_in_changes_between_members_as_percent_of_their_mean_size": 8.3}, "r²SCAN+rVV10 against rev-vdW-DF2": {"on_each_member's_sign": {"agree": 2, "disagree": 0}, "on_each_pair's_order": {"agree": 1, "disagree": 0}, "mean_difference": 62.5, "mean_absolute_difference_as_percent_of_the_mean_size": 7.7, "mean_absolute_difference_in_changes_between_members_as_percent_of_their_mean_size": 33.3}, "RPBE against rev-vdW-DF2": {"on_each_member's_sign": {"agree": 2, "disagree": 0}, "on_each_pair's_order": {"agree": 1, "disagree": 0}, "mean_difference": 0.0, "mean_absolute_difference_as_percent_of_the_mean_size": 3.1, "mean_absolute_difference_in_changes_between_members_as_percent_of_their_mean_size": 66.7}}}, {"quantity": "the lowest temperature at which one dose of the precursor by itself leaves a C atom a nm² in broken ligands, in K", "methods_and_checks": ["Our own mean-field simulations of thermal ALD on one face of the film, every 25 °C from 50 to 650 °C, with rate constants from plane-wave DFT: rev-vdW-DF2's structures and vibrations, and each functional's single points. Doses are 10 Pa of the precursor for 2 s and 100 Pa of each co-reactant for 10 s. optB88-vdW is close kin to rev-vdW-DF2, and RPBE has no dispersion, which can give a molecule a false barrier to landing. The model has only the film's own surface and buries free carbon only where a quantity says so, so it can miss the decomposition that ends a real window. It assumes that by-products never return, so that an uphill cycle can run, that a dose of Si or B limits itself, and that just one layer of a compound film can react in a cycle, and mixes freely. It also assumes that H and a co-reactant's own species don't crowd the precursor's, though in DFT's layers they do. Many windows rest on that, so a note gives rev-vdW-DF2's value with shared crowding where it differs. Each cycle has its own list of steps, whose choice can change a carbon-bearing precursor's growth hundreds of times, and decide whether there is any. A full layer can jam, since a step's products need their whole size in it, which can give a false lack of growth. Growth can be very sensitive to those sizes: making one residue 7% smaller cut one cycle's a hundredfold, and giving fragments that differ only in H their own sizes, in place of one, moved some onsets by over 200 K, in several functionals alike. Growth counts as the film's where it's near its composition, the precursor doesn't go on depositing with its residues, and no one foreign solid stays favoured, with over one atom a nm² of its foreign elements on the face, through all the doses (in unlimited growth, the precursor's) of the last cycle, or of most of the last ones where they swing. One usually is after some dose, so a real film may be impure. Growth doesn't count as self-limited where a longer dose of the precursor, or of a co-reactant with Al or Zn, was found to raise the deposit steeply, to several layers. All four functionals put every checked deposition from a halide, a carbonyl or RuO4 too far uphill, by about half of its enthalpy's mean size, so a lack of growth, or etching, may be false even where they agree. This model missed our pass mark against published processes (70% of each outcome right, and temperatures within 50 K, better than guessing their median and 75% in order). So did an earlier version, whose cases guided its changes. It ran at its own doses, on flat faces, and is fitted to no case, but wasn't built blind to any. Growth counted, self-limited or not, at any temperature that the paper tried, unless one foreign solid stayed favoured. The figures are rev-vdW-DF2's. Its new cases are too few for a pass. Of 6 processes that grew the metal, it grew it in 3, but all of those are just old cases with one more dose. In 6 that grew an oxide or a nitride, it grew no metal, but nothing else either. For 7 precursors, its temperatures of decomposition were a mean 219 K from the published ones (42% of the absolute temperature; +162 K with its sign), or 120 K (23%; +40 K) if their carbon can become graphite, against 85 K for guessing their median. Many of the published ones are only upper bounds, and one is disputed. On the old cases, which are no test of the changes, it grew the metal in 19 of the 24 that did (RPBE in 4, and rev-vdW-DF2 in 2 if every adsorbate crowds every other), and wrongly in 3 of the 11 that didn't. It was off by 78 K (16%; +58 K) in 18 lowest reported temperatures of growth, against 47 K for guessing, and by 267 K (50%; +255 K) in 8 of decomposition, or 126 K (24%; +37 K) with graphite, against 86 K. Temperatures outside 50 to 650 °C count as those ends, and without graphite 9 of the 15 precursors didn't decompose below 650 °C. Most of the processes that grew the metal burn the ligands of Ru, Rh or Ir, and none confirms the model's growth from a chloride, or of a silicide or an aluminide. The model also missed our pass mark on published processes for Co, Cu, Ni, Pt, W and four nitrides, with no silicide or aluminide among them. They were listed beforehand, but the model was then changed after runs on closely related cycles, and a few weren't calculated. In rev-vdW-DF2 it grew the metal in 13 of 15 that did (7 if every adsorbate crowds every other, and 4 in RPBE), though two of those were only a Cu precursor's own decomposition. The count stayed at 13 until more of nitrogen's steps were added, which made it 14, but that came after these results had been seen, so the gain is no test. It grew the metal in just 2 of 12 more that had been set aside as poorer tests. It grew a conducting nitride in 2 of 10 that did, and only from 450 °C. Of 28 that gave an oxide, another nitride or nothing, it wrongly grew the conductor in 11 (4 with that crowding), and nothing in 14. With O₂ or O₃ as the only co-reactant, all 12 processes of Co, Cu, Ni and W really gave oxides, but it gave the metal in 7. It was off by a mean 122 K (23% of the absolute temperature; +89 K with its sign) in 11 lowest reported temperatures of growth, most of all on the nitrides, against 79 K for guessing their median. In 11 temperatures of decomposition, many only bounds and none on Cu or Ni, it was off by 264 K (51%; +264 K), or 135 K (26%; +84 K) with graphite, against 66 K. Those figures count as 650 °C the 2 that didn't grow below that, and the 7 that didn't decompose (1 with graphite)."], "members": [{"member": "NiAl(100)", "note": "Perhaps lower in rev-vdW-DF2, r²SCAN+rVV10, optB88-vdW and RPBE. With shared crowding, 373 K. Any metal from the precursor by itself grows at this compound face's rates, though it would soon cover the face, so such growth may be false. The precursor's carbon has no sink in the model's main runs, so any that stays shuts the face, and limits the growth by assumption. A lack of deposition by the precursor alone, or a window's upper end, is therefore no sign that it's stable. In the other limit, if its carbon can also become graphite with no barrier, which may be too easy, the precursor alone first goes on depositing at 575 °C in rev-vdW-DF2. Only bare C atoms and chains become graphite, so any other fragments can jam the face, and delay that by over 100 K.", "rev-vdW-DF2": 323.0, "r²SCAN+rVV10": 323.0, "optB88-vdW": 323.0, "RPBE": 323.0}, {"member": "NiAl(110)", "note": "None up to 923 K in RPBE. Perhaps lower in rev-vdW-DF2, r²SCAN+rVV10 and optB88-vdW. Any metal from the precursor by itself grows at this compound face's rates, though it would soon cover the face, so such growth may be false. The precursor's carbon has no sink in the model's main runs, so any that stays shuts the face, and limits the growth by assumption. A lack of deposition by the precursor alone, or a window's upper end, is therefore no sign that it's stable. In the other limit, if its carbon can also become graphite with no barrier, which may be too easy, the precursor alone first goes on depositing at 150 °C in rev-vdW-DF2. Only bare C atoms and chains become graphite, so any other fragments can jam the face, and delay that by over 100 K.", "rev-vdW-DF2": 323.0, "r²SCAN+rVV10": 323.0, "optB88-vdW": 323.0}, {"member": "Ni₂Al₃(10-11)", "note": "Perhaps lower in rev-vdW-DF2, r²SCAN+rVV10 and optB88-vdW. Any metal from the precursor by itself grows at this compound face's rates, though it would soon cover the face, so such growth may be false. As the precursor lands, a ligand already lets go of much of its hold on the metal, so its binding includes that, and its first barriers aren't those of the whole molecule. Whether a search finds such a form is partly chance, and can make similar precursors' binding differ by over 2 eV. The precursor's carbon has no sink in the model's main runs, so any that stays shuts the face, and limits the growth by assumption. A lack of deposition by the precursor alone, or a window's upper end, is therefore no sign that it's stable. In the other limit, if its carbon can also become graphite with no barrier, which may be too easy, the precursor alone first goes on depositing at 375 °C in rev-vdW-DF2. Only bare C atoms and chains become graphite, so any other fragments can jam the face, and delay that by over 100 K.", "rev-vdW-DF2": 323.0, "r²SCAN+rVV10": 323.0, "optB88-vdW": 323.0, "RPBE": 373.0}], "agreement": {"margin": 25.0, "all methods but RPBE": {"on_each_member's_sign": {"agree": 3, "disagree": 0}, "on_each_pair's_order": {"agree": 0, "disagree": 0, "too_close_to_tell": 3}}, "all methods": {"on_each_member's_sign": {"agree": 3, "disagree": 0}, "on_each_pair's_order": {"agree": 0, "disagree": 0, "too_close_to_tell": 3}}, "r²SCAN+rVV10 against rev-vdW-DF2": {"on_each_member's_sign": {"agree": 3, "disagree": 0}, "on_each_pair's_order": {"agree": 0, "disagree": 0, "too_close_to_tell": 3}, "mean_difference": 0.0, "mean_absolute_difference_as_percent_of_the_mean_size": 0.0, "mean_absolute_difference_in_changes_between_members_as_percent_of_their_mean_size": null}, "optB88-vdW against rev-vdW-DF2": {"on_each_member's_sign": {"agree": 3, "disagree": 0}, "on_each_pair's_order": {"agree": 0, "disagree": 0, "too_close_to_tell": 3}, "mean_difference": 0.0, "mean_absolute_difference_as_percent_of_the_mean_size": 0.0, "mean_absolute_difference_in_changes_between_members_as_percent_of_their_mean_size": null}, "RPBE against rev-vdW-DF2": {"on_each_member's_sign": {"agree": 2, "disagree": 0}, "on_each_pair's_order": {"agree": 0, "disagree": 0, "too_close_to_tell": 1}, "mean_difference": 25.0, "mean_absolute_difference_as_percent_of_the_mean_size": 7.7, "mean_absolute_difference_in_changes_between_members_as_percent_of_their_mean_size": null}}}, {"quantity": "the lowest temperature at which the precursor by itself goes on depositing if its carbon can also become graphite with no barrier, in K", "methods_and_checks": ["Our own mean-field simulations of thermal ALD on one face of the film, every 25 °C from 50 to 650 °C, with rate constants from plane-wave DFT: rev-vdW-DF2's structures and vibrations, and each functional's single points. Doses are 10 Pa of the precursor for 2 s and 100 Pa of each co-reactant for 10 s. optB88-vdW is close kin to rev-vdW-DF2, and RPBE has no dispersion, which can give a molecule a false barrier to landing. The model has only the film's own surface and buries free carbon only where a quantity says so, so it can miss the decomposition that ends a real window. It assumes that by-products never return, so that an uphill cycle can run, that a dose of Si or B limits itself, and that just one layer of a compound film can react in a cycle, and mixes freely. It also assumes that H and a co-reactant's own species don't crowd the precursor's, though in DFT's layers they do. Many windows rest on that, so a note gives rev-vdW-DF2's value with shared crowding where it differs. Each cycle has its own list of steps, whose choice can change a carbon-bearing precursor's growth hundreds of times, and decide whether there is any. A full layer can jam, since a step's products need their whole size in it, which can give a false lack of growth. Growth can be very sensitive to those sizes: making one residue 7% smaller cut one cycle's a hundredfold, and giving fragments that differ only in H their own sizes, in place of one, moved some onsets by over 200 K, in several functionals alike. Growth counts as the film's where it's near its composition, the precursor doesn't go on depositing with its residues, and no one foreign solid stays favoured, with over one atom a nm² of its foreign elements on the face, through all the doses (in unlimited growth, the precursor's) of the last cycle, or of most of the last ones where they swing. One usually is after some dose, so a real film may be impure. Growth doesn't count as self-limited where a longer dose of the precursor, or of a co-reactant with Al or Zn, was found to raise the deposit steeply, to several layers. All four functionals put every checked deposition from a halide, a carbonyl or RuO4 too far uphill, by about half of its enthalpy's mean size, so a lack of growth, or etching, may be false even where they agree. This model missed our pass mark against published processes (70% of each outcome right, and temperatures within 50 K, better than guessing their median and 75% in order). So did an earlier version, whose cases guided its changes. It ran at its own doses, on flat faces, and is fitted to no case, but wasn't built blind to any. Growth counted, self-limited or not, at any temperature that the paper tried, unless one foreign solid stayed favoured. The figures are rev-vdW-DF2's. Its new cases are too few for a pass. Of 6 processes that grew the metal, it grew it in 3, but all of those are just old cases with one more dose. In 6 that grew an oxide or a nitride, it grew no metal, but nothing else either. For 7 precursors, its temperatures of decomposition were a mean 219 K from the published ones (42% of the absolute temperature; +162 K with its sign), or 120 K (23%; +40 K) if their carbon can become graphite, against 85 K for guessing their median. Many of the published ones are only upper bounds, and one is disputed. On the old cases, which are no test of the changes, it grew the metal in 19 of the 24 that did (RPBE in 4, and rev-vdW-DF2 in 2 if every adsorbate crowds every other), and wrongly in 3 of the 11 that didn't. It was off by 78 K (16%; +58 K) in 18 lowest reported temperatures of growth, against 47 K for guessing, and by 267 K (50%; +255 K) in 8 of decomposition, or 126 K (24%; +37 K) with graphite, against 86 K. Temperatures outside 50 to 650 °C count as those ends, and without graphite 9 of the 15 precursors didn't decompose below 650 °C. Most of the processes that grew the metal burn the ligands of Ru, Rh or Ir, and none confirms the model's growth from a chloride, or of a silicide or an aluminide. The model also missed our pass mark on published processes for Co, Cu, Ni, Pt, W and four nitrides, with no silicide or aluminide among them. They were listed beforehand, but the model was then changed after runs on closely related cycles, and a few weren't calculated. In rev-vdW-DF2 it grew the metal in 13 of 15 that did (7 if every adsorbate crowds every other, and 4 in RPBE), though two of those were only a Cu precursor's own decomposition. The count stayed at 13 until more of nitrogen's steps were added, which made it 14, but that came after these results had been seen, so the gain is no test. It grew the metal in just 2 of 12 more that had been set aside as poorer tests. It grew a conducting nitride in 2 of 10 that did, and only from 450 °C. Of 28 that gave an oxide, another nitride or nothing, it wrongly grew the conductor in 11 (4 with that crowding), and nothing in 14. With O₂ or O₃ as the only co-reactant, all 12 processes of Co, Cu, Ni and W really gave oxides, but it gave the metal in 7. It was off by a mean 122 K (23% of the absolute temperature; +89 K with its sign) in 11 lowest reported temperatures of growth, most of all on the nitrides, against 79 K for guessing their median. In 11 temperatures of decomposition, many only bounds and none on Cu or Ni, it was off by 264 K (51%; +264 K), or 135 K (26%; +84 K) with graphite, against 66 K. Those figures count as 650 °C the 2 that didn't grow below that, and the 7 that didn't decompose (1 with graphite)."], "members": [{"member": "NiAl(100)", "note": "With shared crowding, 823 K. Any metal from the precursor by itself grows at this compound face's rates, though it would soon cover the face, so such growth may be false. The precursor's carbon has no sink in the model's main runs, so any that stays shuts the face, and limits the growth by assumption. A lack of deposition by the precursor alone, or a window's upper end, is therefore no sign that it's stable. In the other limit, if its carbon can also become graphite with no barrier, which may be too easy, the precursor alone first goes on depositing at 575 °C in rev-vdW-DF2. Only bare C atoms and chains become graphite, so any other fragments can jam the face, and delay that by over 100 K.", "rev-vdW-DF2": 848.0, "r²SCAN+rVV10": 923.0, "optB88-vdW": 848.0, "RPBE": 873.0}, {"member": "NiAl(110)", "note": "No temperature can be given in RPBE. With shared crowding, 448 K. Any metal from the precursor by itself grows at this compound face's rates, though it would soon cover the face, so such growth may be false. The precursor's carbon has no sink in the model's main runs, so any that stays shuts the face, and limits the growth by assumption. A lack of deposition by the precursor alone, or a window's upper end, is therefore no sign that it's stable. In the other limit, if its carbon can also become graphite with no barrier, which may be too easy, the precursor alone first goes on depositing at 150 °C in rev-vdW-DF2. Only bare C atoms and chains become graphite, so any other fragments can jam the face, and delay that by over 100 K.", "rev-vdW-DF2": 423.0, "r²SCAN+rVV10": 423.0, "optB88-vdW": 448.0}, {"member": "Ni₂Al₃(10-11)", "note": "Any metal from the precursor by itself grows at this compound face's rates, though it would soon cover the face, so such growth may be false. As the precursor lands, a ligand already lets go of much of its hold on the metal, so its binding includes that, and its first barriers aren't those of the whole molecule. Whether a search finds such a form is partly chance, and can make similar precursors' binding differ by over 2 eV. The precursor's carbon has no sink in the model's main runs, so any that stays shuts the face, and limits the growth by assumption. A lack of deposition by the precursor alone, or a window's upper end, is therefore no sign that it's stable. In the other limit, if its carbon can also become graphite with no barrier, which may be too easy, the precursor alone first goes on depositing at 375 °C in rev-vdW-DF2. Only bare C atoms and chains become graphite, so any other fragments can jam the face, and delay that by over 100 K.", "rev-vdW-DF2": 648.0, "r²SCAN+rVV10": 698.0, "optB88-vdW": 673.0, "RPBE": 673.0}], "agreement": {"margin": 25.0, "all methods but RPBE": {"on_each_member's_sign": {"agree": 3, "disagree": 0}, "on_each_pair's_order": {"agree": 3, "disagree": 0}}, "all methods": {"on_each_member's_sign": {"agree": 3, "disagree": 0}, "on_each_pair's_order": {"agree": 3, "disagree": 0}}, "r²SCAN+rVV10 against rev-vdW-DF2": {"on_each_member's_sign": {"agree": 3, "disagree": 0}, "on_each_pair's_order": {"agree": 3, "disagree": 0}, "mean_difference": 41.7, "mean_absolute_difference_as_percent_of_the_mean_size": 6.5, "mean_absolute_difference_in_changes_between_members_as_percent_of_their_mean_size": 17.6}, "optB88-vdW against rev-vdW-DF2": {"on_each_member's_sign": {"agree": 3, "disagree": 0}, "on_each_pair's_order": {"agree": 3, "disagree": 0}, "mean_difference": 16.7, "mean_absolute_difference_as_percent_of_the_mean_size": 2.6, "mean_absolute_difference_in_changes_between_members_as_percent_of_their_mean_size": 5.9}, "RPBE against rev-vdW-DF2": {"on_each_member's_sign": {"agree": 2, "disagree": 0}, "on_each_pair's_order": {"agree": 1, "disagree": 0}, "mean_difference": 25.0, "mean_absolute_difference_as_percent_of_the_mean_size": 3.3, "mean_absolute_difference_in_changes_between_members_as_percent_of_their_mean_size": 0.0}}}, {"quantity": "the width of the film's window of self-limited growth up to 400 °C, in K (25 for each temperature in it)", "methods_and_checks": ["Our own mean-field simulations of thermal ALD on one face of the film, every 25 °C from 50 to 650 °C, with rate constants from plane-wave DFT: rev-vdW-DF2's structures and vibrations, and each functional's single points. Doses are 10 Pa of the precursor for 2 s and 100 Pa of each co-reactant for 10 s. optB88-vdW is close kin to rev-vdW-DF2, and RPBE has no dispersion, which can give a molecule a false barrier to landing. The model has only the film's own surface and buries free carbon only where a quantity says so, so it can miss the decomposition that ends a real window. It assumes that by-products never return, so that an uphill cycle can run, that a dose of Si or B limits itself, and that just one layer of a compound film can react in a cycle, and mixes freely. It also assumes that H and a co-reactant's own species don't crowd the precursor's, though in DFT's layers they do. Many windows rest on that, so a note gives rev-vdW-DF2's value with shared crowding where it differs. Each cycle has its own list of steps, whose choice can change a carbon-bearing precursor's growth hundreds of times, and decide whether there is any. A full layer can jam, since a step's products need their whole size in it, which can give a false lack of growth. Growth can be very sensitive to those sizes: making one residue 7% smaller cut one cycle's a hundredfold, and giving fragments that differ only in H their own sizes, in place of one, moved some onsets by over 200 K, in several functionals alike. Growth counts as the film's where it's near its composition, the precursor doesn't go on depositing with its residues, and no one foreign solid stays favoured, with over one atom a nm² of its foreign elements on the face, through all the doses (in unlimited growth, the precursor's) of the last cycle, or of most of the last ones where they swing. One usually is after some dose, so a real film may be impure. Growth doesn't count as self-limited where a longer dose of the precursor, or of a co-reactant with Al or Zn, was found to raise the deposit steeply, to several layers. All four functionals put every checked deposition from a halide, a carbonyl or RuO4 too far uphill, by about half of its enthalpy's mean size, so a lack of growth, or etching, may be false even where they agree. This model missed our pass mark against published processes (70% of each outcome right, and temperatures within 50 K, better than guessing their median and 75% in order). So did an earlier version, whose cases guided its changes. It ran at its own doses, on flat faces, and is fitted to no case, but wasn't built blind to any. Growth counted, self-limited or not, at any temperature that the paper tried, unless one foreign solid stayed favoured. The figures are rev-vdW-DF2's. Its new cases are too few for a pass. Of 6 processes that grew the metal, it grew it in 3, but all of those are just old cases with one more dose. In 6 that grew an oxide or a nitride, it grew no metal, but nothing else either. For 7 precursors, its temperatures of decomposition were a mean 219 K from the published ones (42% of the absolute temperature; +162 K with its sign), or 120 K (23%; +40 K) if their carbon can become graphite, against 85 K for guessing their median. Many of the published ones are only upper bounds, and one is disputed. On the old cases, which are no test of the changes, it grew the metal in 19 of the 24 that did (RPBE in 4, and rev-vdW-DF2 in 2 if every adsorbate crowds every other), and wrongly in 3 of the 11 that didn't. It was off by 78 K (16%; +58 K) in 18 lowest reported temperatures of growth, against 47 K for guessing, and by 267 K (50%; +255 K) in 8 of decomposition, or 126 K (24%; +37 K) with graphite, against 86 K. Temperatures outside 50 to 650 °C count as those ends, and without graphite 9 of the 15 precursors didn't decompose below 650 °C. Most of the processes that grew the metal burn the ligands of Ru, Rh or Ir, and none confirms the model's growth from a chloride, or of a silicide or an aluminide. The model also missed our pass mark on published processes for Co, Cu, Ni, Pt, W and four nitrides, with no silicide or aluminide among them. They were listed beforehand, but the model was then changed after runs on closely related cycles, and a few weren't calculated. In rev-vdW-DF2 it grew the metal in 13 of 15 that did (7 if every adsorbate crowds every other, and 4 in RPBE), though two of those were only a Cu precursor's own decomposition. The count stayed at 13 until more of nitrogen's steps were added, which made it 14, but that came after these results had been seen, so the gain is no test. It grew the metal in just 2 of 12 more that had been set aside as poorer tests. It grew a conducting nitride in 2 of 10 that did, and only from 450 °C. Of 28 that gave an oxide, another nitride or nothing, it wrongly grew the conductor in 11 (4 with that crowding), and nothing in 14. With O₂ or O₃ as the only co-reactant, all 12 processes of Co, Cu, Ni and W really gave oxides, but it gave the metal in 7. It was off by a mean 122 K (23% of the absolute temperature; +89 K with its sign) in 11 lowest reported temperatures of growth, most of all on the nitrides, against 79 K for guessing their median. In 11 temperatures of decomposition, many only bounds and none on Cu or Ni, it was off by 264 K (51%; +264 K), or 135 K (26%; +84 K) with graphite, against 66 K. Those figures count as 650 °C the 2 that didn't grow below that, and the 7 that didn't decompose (1 with graphite)."], "members": [{"member": "NiAl(100)", "note": "Any metal from the precursor by itself grows at this compound face's rates, though it would soon cover the face, so such growth may be false. The precursor's carbon has no sink in the model's main runs, so any that stays shuts the face, and limits the growth by assumption. A lack of deposition by the precursor alone, or a window's upper end, is therefore no sign that it's stable. In the other limit, if its carbon can also become graphite with no barrier, which may be too easy, the precursor alone first goes on depositing at 575 °C in rev-vdW-DF2. Only bare C atoms and chains become graphite, so any other fragments can jam the face, and delay that by over 100 K. At 350 to 400 °C in rev-vdW-DF2 the cycles don't settle, but swing, and their mean is given. Such swings need the model's uniform layer, and may not be real. Near or below the simulated amounts of N*, DFT's layers rebuild the face or react, so their saturation is unsure, and a real face may go on reacting.", "rev-vdW-DF2": 0.0, "r²SCAN+rVV10": 0.0, "optB88-vdW": 0.0, "RPBE": 0.0}, {"member": "NiAl(110)", "note": "Any metal from the precursor by itself grows at this compound face's rates, though it would soon cover the face, so such growth may be false. The precursor's carbon has no sink in the model's main runs, so any that stays shuts the face, and limits the growth by assumption. A lack of deposition by the precursor alone, or a window's upper end, is therefore no sign that it's stable. In the other limit, if its carbon can also become graphite with no barrier, which may be too easy, the precursor alone first goes on depositing at 150 °C in rev-vdW-DF2. Only bare C atoms and chains become graphite, so any other fragments can jam the face, and delay that by over 100 K. In rev-vdW-DF2 at 200 to 400 °C a dose converts or removes nearly all of the main solid in the one layer within reach, so with a deeper reach it might go on.", "rev-vdW-DF2": 0.0, "r²SCAN+rVV10": 0.0, "optB88-vdW": 0.0, "RPBE": 0.0}, {"member": "Ni₂Al₃(10-11)", "note": "Any metal from the precursor by itself grows at this compound face's rates, though it would soon cover the face, so such growth may be false. As the precursor lands, a ligand already lets go of much of its hold on the metal, so its binding includes that, and its first barriers aren't those of the whole molecule. Whether a search finds such a form is partly chance, and can make similar precursors' binding differ by over 2 eV. The precursor's carbon has no sink in the model's main runs, so any that stays shuts the face, and limits the growth by assumption. A lack of deposition by the precursor alone, or a window's upper end, is therefore no sign that it's stable. In the other limit, if its carbon can also become graphite with no barrier, which may be too easy, the precursor alone first goes on depositing at 375 °C in rev-vdW-DF2. Only bare C atoms and chains become graphite, so any other fragments can jam the face, and delay that by over 100 K. In rev-vdW-DF2 at 225 to 325 °C a dose converts or removes nearly all of the main solid in the one layer within reach, so with a deeper reach it might go on.", "rev-vdW-DF2": 0.0, "r²SCAN+rVV10": 0.0, "optB88-vdW": 0.0, "RPBE": 0.0}], "agreement": {"margin": 25.0, "all methods but RPBE": {"on_each_member's_sign": {"agree": 0, "disagree": 0, "too_close_to_tell": 3}, "on_each_pair's_order": {"agree": 0, "disagree": 0, "too_close_to_tell": 3}}, "all methods": {"on_each_member's_sign": {"agree": 0, "disagree": 0, "too_close_to_tell": 3}, "on_each_pair's_order": {"agree": 0, "disagree": 0, "too_close_to_tell": 3}}, "r²SCAN+rVV10 against rev-vdW-DF2": {"on_each_member's_sign": {"agree": 0, "disagree": 0, "too_close_to_tell": 3}, "on_each_pair's_order": {"agree": 0, "disagree": 0, "too_close_to_tell": 3}, "mean_difference": 0.0, "mean_absolute_difference_as_percent_of_the_mean_size": null, "mean_absolute_difference_in_changes_between_members_as_percent_of_their_mean_size": null}, "optB88-vdW against rev-vdW-DF2": {"on_each_member's_sign": {"agree": 0, "disagree": 0, "too_close_to_tell": 3}, "on_each_pair's_order": {"agree": 0, "disagree": 0, "too_close_to_tell": 3}, "mean_difference": 0.0, "mean_absolute_difference_as_percent_of_the_mean_size": null, "mean_absolute_difference_in_changes_between_members_as_percent_of_their_mean_size": null}, "RPBE against rev-vdW-DF2": {"on_each_member's_sign": {"agree": 0, "disagree": 0, "too_close_to_tell": 3}, "on_each_pair's_order": {"agree": 0, "disagree": 0, "too_close_to_tell": 3}, "mean_difference": 0.0, "mean_absolute_difference_as_percent_of_the_mean_size": null, "mean_absolute_difference_in_changes_between_members_as_percent_of_their_mean_size": null}}}]}